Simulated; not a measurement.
{"series": "Wet etching by water, helped by NH₃, with 3 further water molecules: SiH–SiH₃, with SiH₃ or OSiH₃ on the centre", "what_changes": "the number of OSiH₃ groups on the centre", "about": "These values are gathered from the members' own records, and the series may have further members that aren't given here. A pair of members is compared in the methods that have both. The methods disagree on it if two put it in opposite orders, each by more than any stated margin, and it's otherwise too close to tell if one is within that margin. Signs are counted likewise. A percentage is null where the mean size is within the margin. Agreement between methods doesn't show that they're right.", "quantities": [{"quantity": "the free-energy barrier at 25 °C, in kJ/mol, as the largest rise from the separate reactants, their complex or an intermediate", "methods_and_checks": ["Each cluster is a free molecule, whose name gives the bond that breaks after a dash, or as atoms 1 and 2 of its SMILES, and one step's rate isn't a film's etch rate. The functionals' values are def2-TZVPD single points by PySCF 2.15.1, in SMD water unless another continuum is named, on B3LYP-D4's structures, which a learned potential proposed, and with B3LYP-D4's vibrations. Any CCSD(T) is Psi4 1.11's DLPNO, with MP2's correction to the basis limit and ωB97M-V's solvation. The separate reactants are the cluster alone, and the etchant with its waters, each at 1 mol/L but for water, which is pure. Every method's barrier is along the path whose top is the lowest found by ωB97M-V, though it may start from a minimum beside that path, and every method's highest free energy is on that same path, which needn't be the lowest by the other methods. These calculations missed their check against measurements. ωB97M-V's barriers are 13 kJ/mol (17%) off on average for molecules in water, and order 49 of 53 clearly different pairs rightly, but its differences are about as far off as the measured ones are large. Against films' etch rates it's 27 kJ/mol (30%) off for Si, Ge and their compounds, and 44 (54%) too low for metals' oxides. It orders only 24 of 35 clear pairs of films rightly, and wrongly makes nitride faster than silica in dilute HF, and Ge slower than Si in H₂O₂.", "Water's own path also runs in such a bath, so a barrier above water's doesn't mean that this etchant slows the step."], "members": [{"member": "SiH(SiH₃)₂–SiH₃", "note": "Associative.", "ωB97M-V": 101.9, "PBE0-D3(BJ)": 100.0, "r²SCAN-D4": 99.3, "LC-ωPBE-D3(BJ)": 113.3, "ωB97M-V in C-PCM": 105.8}, {"member": "SiH(OSiH₃)(SiH₃)–SiH₃", "note": "Associative.", "ωB97M-V": 51.9, "PBE0-D3(BJ)": 53.7, "r²SCAN-D4": 50.7, "LC-ωPBE-D3(BJ)": 64.2, "ωB97M-V in C-PCM": 60.8}, {"member": "SiH(OSiH₃)₂–SiH₃", "note": "Associative.", "ωB97M-V": 51.6, "PBE0-D3(BJ)": 50.4, "r²SCAN-D4": 48.7, "LC-ωPBE-D3(BJ)": 61.5, "ωB97M-V in C-PCM": 56.6}], "agreement": {"margin": 4.0, "all methods": {"on_each_member's_sign": {"agree": 3, "disagree": 0}, "on_each_pair's_order": {"agree": 2, "disagree": 0, "too_close_to_tell": 1}}, "PBE0-D3(BJ) against ωB97M-V": {"on_each_member's_sign": {"agree": 3, "disagree": 0}, "on_each_pair's_order": {"agree": 2, "disagree": 0, "too_close_to_tell": 1}, "mean_difference": -0.433, "mean_absolute_difference_as_percent_of_the_mean_size": 2.4, "mean_absolute_difference_in_changes_between_members_as_percent_of_their_mean_size": 7.4}, "r²SCAN-D4 against ωB97M-V": {"on_each_member's_sign": {"agree": 3, "disagree": 0}, "on_each_pair's_order": {"agree": 2, "disagree": 0, "too_close_to_tell": 1}, "mean_difference": -2.23, "mean_absolute_difference_as_percent_of_the_mean_size": 3.3, "mean_absolute_difference_in_changes_between_members_as_percent_of_their_mean_size": 3.4}, "LC-ωPBE-D3(BJ) against ωB97M-V": {"on_each_member's_sign": {"agree": 3, "disagree": 0}, "on_each_pair's_order": {"agree": 2, "disagree": 0, "too_close_to_tell": 1}, "mean_difference": 11.2, "mean_absolute_difference_as_percent_of_the_mean_size": 16.4, "mean_absolute_difference_in_changes_between_members_as_percent_of_their_mean_size": 4.8}, "ωB97M-V in C-PCM against ωB97M-V": {"on_each_member's_sign": {"agree": 3, "disagree": 0}, "on_each_pair's_order": {"agree": 2, "disagree": 0, "too_close_to_tell": 1}, "mean_difference": 5.93, "mean_absolute_difference_as_percent_of_the_mean_size": 8.7, "mean_absolute_difference_in_changes_between_members_as_percent_of_their_mean_size": 9.9}}}, {"quantity": "the path's highest free energy above the separate reactants at 25 °C, in kJ/mol", "methods_and_checks": ["Each cluster is a free molecule, whose name gives the bond that breaks after a dash, or as atoms 1 and 2 of its SMILES, and one step's rate isn't a film's etch rate. The functionals' values are def2-TZVPD single points by PySCF 2.15.1, in SMD water unless another continuum is named, on B3LYP-D4's structures, which a learned potential proposed, and with B3LYP-D4's vibrations. Any CCSD(T) is Psi4 1.11's DLPNO, with MP2's correction to the basis limit and ωB97M-V's solvation. The separate reactants are the cluster alone, and the etchant with its waters, each at 1 mol/L but for water, which is pure. Every method's barrier is along the path whose top is the lowest found by ωB97M-V, though it may start from a minimum beside that path, and every method's highest free energy is on that same path, which needn't be the lowest by the other methods. These calculations missed their check against measurements. ωB97M-V's barriers are 13 kJ/mol (17%) off on average for molecules in water, and order 49 of 53 clearly different pairs rightly, but its differences are about as far off as the measured ones are large. Against films' etch rates it's 27 kJ/mol (30%) off for Si, Ge and their compounds, and 44 (54%) too low for metals' oxides. It orders only 24 of 35 clear pairs of films rightly, and wrongly makes nitride faster than silica in dilute HF, and Ge slower than Si in H₂O₂.", "Water's own path also runs in such a bath, so a barrier above water's doesn't mean that this etchant slows the step."], "members": [{"member": "SiH(SiH₃)₂–SiH₃", "ωB97M-V": 101.9, "PBE0-D3(BJ)": 100.0, "r²SCAN-D4": 99.3, "LC-ωPBE-D3(BJ)": 113.3, "ωB97M-V in C-PCM": 105.8}, {"member": "SiH(OSiH₃)(SiH₃)–SiH₃", "ωB97M-V": 51.9, "PBE0-D3(BJ)": 53.7, "r²SCAN-D4": 50.7, "LC-ωPBE-D3(BJ)": 64.2, "ωB97M-V in C-PCM": 60.8}, {"member": "SiH(OSiH₃)₂–SiH₃", "ωB97M-V": 51.6, "PBE0-D3(BJ)": 50.4, "r²SCAN-D4": 48.7, "LC-ωPBE-D3(BJ)": 61.5, "ωB97M-V in C-PCM": 56.6}], "agreement": {"margin": 4.0, "all methods": {"on_each_member's_sign": {"agree": 3, "disagree": 0}, "on_each_pair's_order": {"agree": 2, "disagree": 0, "too_close_to_tell": 1}}, "PBE0-D3(BJ) against ωB97M-V": {"on_each_member's_sign": {"agree": 3, "disagree": 0}, "on_each_pair's_order": {"agree": 2, "disagree": 0, "too_close_to_tell": 1}, "mean_difference": -0.433, "mean_absolute_difference_as_percent_of_the_mean_size": 2.4, "mean_absolute_difference_in_changes_between_members_as_percent_of_their_mean_size": 7.4}, "r²SCAN-D4 against ωB97M-V": {"on_each_member's_sign": {"agree": 3, "disagree": 0}, "on_each_pair's_order": {"agree": 2, "disagree": 0, "too_close_to_tell": 1}, "mean_difference": -2.23, "mean_absolute_difference_as_percent_of_the_mean_size": 3.3, "mean_absolute_difference_in_changes_between_members_as_percent_of_their_mean_size": 3.4}, "LC-ωPBE-D3(BJ) against ωB97M-V": {"on_each_member's_sign": {"agree": 3, "disagree": 0}, "on_each_pair's_order": {"agree": 2, "disagree": 0, "too_close_to_tell": 1}, "mean_difference": 11.2, "mean_absolute_difference_as_percent_of_the_mean_size": 16.4, "mean_absolute_difference_in_changes_between_members_as_percent_of_their_mean_size": 4.8}, "ωB97M-V in C-PCM against ωB97M-V": {"on_each_member's_sign": {"agree": 3, "disagree": 0}, "on_each_pair's_order": {"agree": 2, "disagree": 0, "too_close_to_tell": 1}, "mean_difference": 5.93, "mean_absolute_difference_as_percent_of_the_mean_size": 8.7, "mean_absolute_difference_in_changes_between_members_as_percent_of_their_mean_size": 9.9}}}]}